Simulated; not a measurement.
{"property": "nucleation of a metal on a surface: a small cluster, flat against heaped", "metal": "Co", "atoms": 2, "substrate": "monolayer 1T-PtSe₂", "series": ["Co clusters on monolayer 1T-PtSe₂, by the number of atoms", "Clusters of 2 atoms on monolayer 1T-PtSe₂, by the metal", "Clusters of 2 Co atoms, by the substrate"], "slab": "It's one free-standing layer. Its cell has 48 atoms.", "method": "Plane-wave PAW DFT, with a dipole correction, a 2×2 k-mesh and 0.03 eV of Gaussian smearing, from which the energies are extrapolated to none. r²SCAN+rVV10 (cutoff 570 eV) chose the structures. PBEsol (420 eV) and rev-vdW-DF2 (420 eV) relaxed those again wherever they give a value, with no wider search. Each of these has its own lattice constant. HSE06+D3(BJ) (420 eV) gives single points on r²SCAN+rVV10's structures. In the DFT code each final energy had a search for lower electronic states with collinear spins, which doesn't try every magnetic order. There is no spin–orbit, zero-point or thermal term, and no vibrations were calculated. The free atom is in each method's lowest state, which needn't be the real atom's.", "search": "The learned potentials PET-MAD-S v1.6.0 and PET-OMat-S v1.0.0 (with D3) and a third one relaxed 406 random, grown and altered starts, some of them as deep as the lone adatom, and any that split or came within 4.3 Å of its periodic image was dropped. r²SCAN+rVV10 at 450 eV on a 1×1 k-mesh shifted off Γ began to relax 22 of their low structures, and went on with 9, of which 6 had the full settings. A potential also chose some of the relaxations' steps, but every structure here ends on DFT's own forces (at most 0.06 eV/Å, or 0.08 in the other relaxed methods). The lone adatom was relaxed from a structure that another search had found. The lone adatom was relaxed from a structure that another search had found.", "definitions": "A cluster is heaped if an atom sits on top of others, or stands over 1.2 Å above one and clearly further from the slab, so an upright one counts. Any other is called flat, and can be tilted, puckered or even three-dimensional. Either may be a saddle. One under which a bond of the slab has parted counts apart, as reacted. Reactions, alloying and defects weren't searched for. But for their difference, the energies are of the lower of flat and heaped, and a positive binding is a gain.", "known_errors": "This method missed our own marks against measurements. In r²SCAN+rVV10, dimers' binding on metals had a median error of 47% (0.09 eV; always guessing the measured median gives 34%), too strong in 6 of 14, with the right sign in 10 of 11 changes over 0.1 eV. Lone atoms' binding, nearly all on metals, had a median error of 26% (0.53 eV; always guessing the measured median gives 15%), too strong in 21 of 26, with the right sign in 48 of 62 changes over 0.1 eV. Whether the flat cluster of six is the lower gave the observed wetting in 50 of 59 pairs, and wrongly said 'wets' in 9 and 'does not wet' in 0, while guessing that metals alone are wetted gets 50. No nitride, silica or passivated face was among these. A search of twice the effort from another seed, on 25 random pairs of this sort, ended over 0.1 eV lower for 8 of 129 structures and as much higher for 1 (by at most 1.2 eV, or 11% of that one's binding against free atoms). It found 6 forms that the first hadn't, and missed 3. With a denser mesh (and a metal one layer thicker) or a wider sheet, the binding per atom of 12 clusters of four against free atoms moved by at most 0.09 eV (2%). Heaped less flat moved by at most 0.11 eV (10% of its mean size), but for one case whose new search missed the lowest heap, by 2.0 eV.", "doubts": ["Some of these results are doubtful; see the notes after them."], "energies_eV": {"heaped less flat, for the whole cluster (positive if flat is lower)": {"r²SCAN+rVV10": 0.59, "PBEsol": 0.76, "rev-vdW-DF2": 0.45, "HSE06+D3(BJ)": 0.6}, "binding per atom, against lone adatoms": {"r²SCAN+rVV10": -0.08, "HSE06+D3(BJ)": -0.19}, "binding of the last atom, against a lone adatom": {"r²SCAN+rVV10": -0.17, "HSE06+D3(BJ)": -0.39}, "energy per atom over the bulk metal": {"r²SCAN+rVV10": 2.45, "PBEsol": 2.6, "rev-vdW-DF2": 2.51}, "binding per atom, against free atoms": {"r²SCAN+rVV10": 2.44, "PBEsol": 3.22, "rev-vdW-DF2": 2.66, "HSE06+D3(BJ)": 1.79}}, "agreement_on_the_sign": {"heaped less flat, for the whole cluster (positive if flat is lower)": "all 4 methods agree", "binding per atom, against lone adatoms": "all 2 methods agree"}, "reacted_over_the_lowest_intact_in_r²SCAN+rVV10_eV": -1.84, "structures_in_r²SCAN+rVV10": {"surface_cell_ang": [[14.74, 0.0], [7.37, 12.76]], "flat": {"shape": "a line", "raised_atoms": 0, "distances_between_neighbours_ang": [2.38], "each_atom's_nearest_in_the_slab_ang": ["Se 2.36, Se 2.39", "Se 2.36, Se 2.39, Se 2.51, Pt 2.59"], "heights_over_the_clean_slab's_highest_atom_but_H_ang": [1.47, 1.21], "largest_move_of_a_slab_atom_but_H_ang": 0.2, "bader_charge_e": 0.82, "atoms'_Hirshfeld_moments_muB": [2.0, 1.8], "moment_of_the_cell_muB": 4.0, "highest_filled_and_lowest_empty_level_on_the_mesh_from_the_vacuum_eV": [-4.46, -4.4], "binding_within_the_cluster_lifted_off_and_frozen_eV": 1.9, "binding_of_that_frozen_cluster_to_the_slab_eV": 2.99, "distance_to_its_periodic_image_ang": 12.5, "atoms_from_its_middle_ang": ["Co 1.14 -0.30 0.13", "Co -1.14 0.30 -0.13"], "nearest_slab_atoms_ang": ["Se 2.44 -1.74 -1.22", "Se -1.29 -1.80 -1.20", "Se 0.56 1.59 -1.22", "Se -3.05 1.47 -1.27", "Pt -1.26 0.45 -2.72", "Pt 2.43 0.44 -2.55"]}, "heaped": {"shape": "a line", "raised_atoms": 1, "distances_between_neighbours_ang": [2.18], "each_atom's_nearest_in_the_slab_ang": ["Se 3.93", "Se 2.41, Se 2.42, Se 2.42, Pt 2.60"], "heights_over_the_clean_slab's_highest_atom_but_H_ang": [3.39, 1.21], "largest_move_of_a_slab_atom_but_H_ang": 0.07, "bader_charge_e": 0.41, "atoms'_Hirshfeld_moments_muB": [2.5, 1.7], "moment_of_the_cell_muB": 4.0, "highest_filled_and_lowest_empty_level_on_the_mesh_from_the_vacuum_eV": [-4.47, -4.19], "binding_within_the_cluster_lifted_off_and_frozen_eV": 2.01, "binding_of_that_frozen_cluster_to_the_slab_eV": 2.29, "distance_to_its_periodic_image_ang": 14.7, "atoms_from_its_middle_ang": ["Co -0.02 -0.02 1.09", "Co 0.02 0.02 -1.09"], "nearest_slab_atoms_ang": ["Se 1.86 1.08 -2.23", "Se -1.83 1.07 -2.23", "Se 0.01 -2.12 -2.24", "Pt 0.01 0.01 -3.69"]}, "reacted": {"shape": "a line", "distances_between_neighbours_ang": [2.37], "each_atom's_nearest_in_the_slab_ang": ["Se 2.29, Se 2.33, Se 2.44, Pt 2.61", "Se 2.28, Se 2.36, Se 2.39"], "heights_over_the_clean_slab's_highest_atom_but_H_ang": [-0.66, -0.66], "slab_bonds_parted": {"Pt–Se": 3}, "largest_move_of_a_slab_atom_but_H_ang": 1.58, "bader_charge_e": 1.23, "atoms'_Hirshfeld_moments_muB": [1.9, 2.1], "moment_of_the_cell_muB": 4.0, "highest_filled_and_lowest_empty_level_on_the_mesh_from_the_vacuum_eV": [-5.13, -4.94], "distance_to_its_periodic_image_ang": 12.4, "atoms_from_its_middle_ang": ["Co 0.66 -0.98 0.00", "Co -0.66 0.98 0.00"], "nearest_slab_atoms_ang": ["Se -2.74 0.94 0.93", "Se -0.63 -2.66 0.87", "Se 1.52 0.96 0.97", "Se -0.62 2.00 -2.12", "Se 1.60 -1.40 -2.22", "Pt -0.59 -0.46 -2.23", "Pt 1.28 -3.48 -0.62", "Pt 3.20 -0.22 -0.60", "Pt -2.47 2.97 -0.61", "Pt 1.27 2.96 -0.63", "Se 3.14 -2.38 0.72", "Se -0.59 4.03 0.70"]}}, "states_in_HSE06+D3(BJ)": {"flat": {"moment_of_the_cell_muB": 4.0, "highest_filled_and_lowest_empty_level_on_the_mesh_from_the_vacuum_eV": [-4.38, -4.15]}, "heaped": {"moment_of_the_cell_muB": 4.0, "highest_filled_and_lowest_empty_level_on_the_mesh_from_the_vacuum_eV": [-4.44, -3.99]}, "clean slab": {"band_edges_from_the_vacuum_on_a_3x3_mesh_through_Gamma_eV": [-6.08, -4.12]}, "D3's_part_of_heaped_less_flat_which_can_jump_with_coordination_eV": 0.16}, "lone_adatom": {"binding_against_the_free_atom_eV": {"r²SCAN+rVV10": 2.53, "HSE06+D3(BJ)": 1.99}, "in_r²SCAN+rVV10": {"each_atom's_nearest_in_the_slab_ang": ["Se 2.31, Se 2.45, Se 2.46, Pt 2.48"], "heights_over_the_clean_slab's_highest_atom_but_H_ang": [0.85], "largest_move_of_a_slab_atom_but_H_ang": 0.62, "bader_charge_e": 0.62, "atoms'_Hirshfeld_moments_muB": [2.1], "moment_of_the_cell_muB": 3.0, "highest_filled_and_lowest_empty_level_on_the_mesh_from_the_vacuum_eV": [-4.87, -4.55]}}, "free_atom's_unpaired_electrons": {"r²SCAN+rVV10": 3.0, "PBEsol": 3.0, "rev-vdW-DF2": 3.0, "HSE06+D3(BJ)": 3.0}, "bulk_metal_cohesive_energy_eV": {"r²SCAN+rVV10": 4.89, "PBEsol": 5.82, "rev-vdW-DF2": 5.17}, "fcc_Co_over_the_hcp_that_is_the_reference_eV": {"r²SCAN+rVV10": -0.04, "PBEsol": 0.02, "rev-vdW-DF2": 0.02}, "clean_slab_in_r²SCAN+rVV10": {"band_edges_from_the_vacuum_on_a_3x3_mesh_through_Gamma_eV": [-5.95, -4.36]}, "notes_on_the_results": {"doubts": ["With 2 Co a reacted structure lies lower in r²SCAN+rVV10, so the intact ones that the energies use are only metastable."]}, "run_times": ["relaxations with a learned potential, and not DFT, 6 runs (49 to 50 atoms): 1 to 13 s each on one shared H100.", "search for a cluster's structures on the learned potential PET-MAD-S v1.6.0, 2 runs (49 to 50 atoms): 70 to 254 s each on 8 vCPUs (Intel Xeon).", "search for a cluster's structures on the learned potential PET-OMat-S v1.0.0, 2 runs (49 to 50 atoms): 109 to 181 s each on 8 vCPUs (AMD EPYC, Intel Xeon).", "r²SCAN+rVV10 points of a first look at a cluster, in the DFT code, 11 runs (49 to 50 atoms): 157 to 1,270 s each on 8 vCPUs (AMD EPYC, AMD EPYC 9755, Intel Xeon).", "r²SCAN+rVV10 points of a first look at a cluster (first steps chosen on PET-MAD-S v1.6.0, corrected to them), in the DFT code, 5 runs (49 to 50 atoms): 229 to 580 s each on 8 vCPUs (AMD EPYC, Intel Xeon).", "r²SCAN+rVV10 points of a first look at a cluster (first steps chosen on PET-OMat-S v1.0.0, corrected to them), in the DFT code, 8 runs (49 to 50 atoms): 253 to 742 s each on 8 vCPUs (AMD EPYC, AMD EPYC 9755, Intel Xeon).", "r²SCAN+rVV10 points that relax a cluster (first steps chosen on PET-OMat-S v1.0.0, corrected to them), in the DFT code, 5 runs (49 to 50 atoms): 216 to 1,857 s each on 8 vCPUs (AMD EPYC, AMD EPYC 9755, Intel Xeon).", "r²SCAN+rVV10 points that relax a cluster, in the DFT code, 3 runs (49 to 50 atoms): 291 to 894 s each on 8 vCPUs (AMD EPYC, Intel Xeon).", "r²SCAN+rVV10 points that relax a cluster (first steps chosen on PET-MAD-S v1.6.0, corrected to them), in the DFT code, 2 runs (50 atoms): 551 to 583 s each on 8 vCPUs (AMD EPYC 9755, Intel Xeon).", "r²SCAN+rVV10 points that relax a cluster, with the search for lower states, in the DFT code, 3 runs (49 to 50 atoms): 1,099 to 1,258 s each on 16 vCPUs (AMD EPYC, Intel Xeon).", "r²SCAN+rVV10 points that relax a cluster, with the search for lower states (first steps chosen on PET-OMat-S v1.0.0, corrected to them), in the DFT code, 4 runs (49 to 50 atoms): 676 to 2,793 s each on 16 vCPUs (AMD EPYC, AMD EPYC 9755).", "r²SCAN+rVV10 points that relax a cluster, with the search for lower states (first steps chosen on PET-MAD-S v1.6.0, corrected to them), in the DFT code, 2 runs (50 atoms): 3,210 to 3,600 s each on 16 vCPUs (AMD EPYC 9755, Intel Xeon).", "search for a cluster's structures at the lone adatom's depth, on the learned potential PET-MAD-S v1.6.0 (50 atoms): 45 s on 16 vCPUs (Intel Xeon).", "search for a cluster's structures at the lone adatom's depth, on the learned potential PET-OMat-S v1.0.0 (50 atoms): 46 s on 16 vCPUs (Intel Xeon).", "r²SCAN+rVV10 points of a first look at a cluster (first steps chosen on PET-MAD-S v1.6.0, corrected to them), in the DFT code, 3 runs (50 atoms): 21 to 28 s each on one H100.", "r²SCAN+rVV10 points of a first look at a cluster (first steps chosen on PET-OMat-S v1.0.0, corrected to them), in the DFT code, 3 runs (50 atoms): 19 to 31 s each on one H100.", "r²SCAN+rVV10 points that relax a cluster (first steps chosen on PET-OMat-S v1.0.0, corrected to them), in the DFT code, 2 runs (50 atoms): 32 to 33 s each on one H100.", "r²SCAN+rVV10 points that relax a cluster (first steps chosen on PET-MAD-S v1.6.0, corrected to them), in the DFT code (50 atoms): 41 s on one H100.", "r²SCAN+rVV10 points that relax a cluster, with the search for lower states (first steps chosen on PET-MAD-S v1.6.0, corrected to them), in the DFT code (50 atoms): 107 s on one H100.", "PBEsol points that relax a cluster, with the search for lower states, in the DFT code (50 atoms): 368 s on 16 vCPUs (AMD EPYC).", "rev-vdW-DF2 points that relax a cluster, with the search for lower states, in the DFT code (50 atoms): 1,178 s on 16 vCPUs (AMD EPYC 9755).", "HSE06+D3(BJ) single point of a cluster on its slab, with the search for lower states, in the DFT code, 3 runs (49 to 50 atoms): 2,196 to 8,121 s each on 32 vCPUs (AMD EPYC 9755).", "r²SCAN+rVV10 single points of a cluster lifted off its slab, with the search for lower states, in the DFT code, 2 runs (2 atoms): 466 to 766 s each on 8 vCPUs (AMD EPYC 9755).", "PBEsol points that relax a cluster, with the search for lower states (first steps chosen on PET-MAD-S v1.6.0, corrected to them), in the DFT code (50 atoms): 943 s on 16 vCPUs (Intel Xeon).", "rev-vdW-DF2 points that relax a cluster, with the search for lower states (first steps chosen on PET-MAD-S v1.6.0, corrected to them), in the DFT code (50 atoms): 489 s on 16 vCPUs (AMD EPYC).", "r²SCAN+rVV10 scan of a sheet's lattice constant in the DFT code (3 atoms): 21 s on 8 vCPUs (AMD EPYC).", "r²SCAN+rVV10 relaxation of a clean slab (48 atoms): 205 s on 16 vCPUs (AMD EPYC).", "test of whether clusters break a slab's bonds, on the learned potential PET-MAD-S v1.6.0 (52 atoms): 122 s on 4 vCPUs (AMD EPYC).", "test of whether clusters break a slab's bonds, on the learned potential PET-OMat-S v1.0.0 (52 atoms): 92 s on 4 vCPUs (AMD EPYC).", "drawing of a cluster's random starts, 14 runs (49 to 54 atoms): 1 to 3 s each on 4 vCPUs (AMD EPYC).", "PBEsol scan of a sheet's lattice constant in the DFT code (3 atoms): 13 s on 8 vCPUs (AMD EPYC).", "PBEsol relaxation of a clean slab, 2 runs (48 atoms): 14 to 170 s each on 16 vCPUs (AMD EPYC, Intel Xeon).", "PBEsol points that relax a cluster, with the search for lower states (first steps chosen on PET-OMat-S v1.0.0, corrected to them), in the DFT code (49 atoms): 516 s on 16 vCPUs (AMD EPYC).", "rev-vdW-DF2 scan of a sheet's lattice constant in the DFT code (3 atoms): 20 s on 8 vCPUs (AMD EPYC).", "rev-vdW-DF2 relaxation of a clean slab, 2 runs (48 atoms): 17 to 191 s each on 16 vCPUs (AMD EPYC, Intel Xeon).", "rev-vdW-DF2 points that relax a cluster, with the search for lower states (first steps chosen on PET-OMat-S v1.0.0, corrected to them), in the DFT code (49 atoms): 311 s on 16 vCPUs (Intel Xeon).", "r²SCAN+rVV10 points that relax a cluster, with the search for lower states, in the DFT code, 2 runs (49 atoms): 25 to 75 s each on one H100.", "PBEsol points that relax a cluster, with the search for lower states, in the DFT code (49 atoms): 39 s on one H100.", "rev-vdW-DF2 points that relax a cluster, with the search for lower states, in the DFT code (49 atoms): 31 s on one H100.", "HSE06+D3(BJ) single point of a cluster on its slab, with the search for lower states, in the DFT code (49 atoms): 65 s on one H100.", "r²SCAN+rVV10 single point of a clean slab, with the search for lower states, in the DFT code (48 atoms): 186 s on 16 vCPUs (AMD EPYC).", "r²SCAN+rVV10 states of a free atom in the DFT code (1 atoms): 275 s on 8 vCPUs (AMD EPYC).", "r²SCAN+rVV10 relaxation of a bulk metal in the DFT code, 2 runs (1 to 2 atoms): 14 to 17 s each on 8 vCPUs (AMD EPYC).", "r²SCAN+rVV10 single point of a clean slab, for its band edges, in the DFT code (48 atoms): 9 s on one H200.", "PBEsol single point of a clean slab, with the search for lower states, in the DFT code (48 atoms): 60 s on 16 vCPUs (AMD EPYC).", "PBEsol states of a free atom in the DFT code (1 atoms): 26 s on 8 vCPUs (AMD EPYC).", "PBEsol relaxation of a bulk metal in the DFT code, 2 runs (1 to 2 atoms): 9 to 10 s each on 8 vCPUs (AMD EPYC).", "rev-vdW-DF2 single point of a clean slab, with the search for lower states, in the DFT code (48 atoms): 66 s on 16 vCPUs (AMD EPYC).", "rev-vdW-DF2 states of a free atom in the DFT code (1 atoms): 109 s on 8 vCPUs (AMD EPYC).", "rev-vdW-DF2 relaxation of a bulk metal in the DFT code, 2 runs (1 to 2 atoms): 8 to 12 s each on 8 vCPUs (AMD EPYC).", "HSE06+D3(BJ) single point of a clean slab, with the search for lower states, in the DFT code (48 atoms): 43 s on one H200.", "HSE06+D3(BJ) states of a free atom in the DFT code (1 atoms): 49 s on 8 vCPUs (AMD EPYC).", "HSE06+D3(BJ) single point of a clean slab, for its band edges, in the DFT code (48 atoms): 16 s on one H200."]}